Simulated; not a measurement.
{"material": "Pm-3m TmAu(110) on F-43m ZnPo(110)", "family": "metals on semiconductors and insulators", "design": {"substrate": "ZnPo", "film": "TmAu", "fit": 1}, "method": "Our DFT code. r²SCAN+rVV10 with PAW at 480 eV and a dipole correction, on two stoichiometric slabs that meet at one interface, in vacuum. A metal's slab is about 12 Å thick, and another's about 18 to 22 Å, or less in the densest crystals. The learned potential PET-MAD, with D3, thins the strained film, relaxes each slab's far face, and searches the placings of a few stored endings. It moves a magnetic metal, and some other magnets, only as a whole, and those thin as a usual metal does. For up to three pairs of endings, DFT then relaxes up to 6 Å on each side of the interface, with the rest of the film rigid, and the same atoms of each slab alone. The values are those of the pair with the highest work of separation less the cost of its two cuts, which is the potential's less what the bare slabs gain in DFT. Band edges are the unstrained bulk crystals' in HSE06, plus spin–orbit shifts from r²SCAN in VASP where an element is as heavy as Cu (in a magnet, only with Se, Br, Te or I). They are lined up by the atoms' potentials in each slab's middle, and followed to the interface along any field there. Where a metal's carriers enter r²SCAN's own bands, they are read just behind the relaxed atoms. The crystals were relaxed once beforehand in VASP's r²SCAN+rVV10, and PET-MAD ranked their faces.", "check_against_measurements": {"summary": "The barriers were compared with published measurements on 249 pairs, whatever face was measured and with a pair's two barriers related by its measured gap, and were 0.45 eV off for electrons and 0.53 for holes (root mean square), with the largest misses on wide gaps. Their differences between two substrates under one metal beat predicting none, though for electrons only narrowly without the gaps of over 5 eV, but those between two metals on one substrate didn't: they were 0.44 eV off against 0.38, though 70% of those measured at 0.2 eV or more had the right sign. The works were compared with those of 62 pairs, mostly from liquid drops on ceramics or glass and then raised by 28% (the median by which the solid metals' calculated surface energies exceed their liquids' measured surface tensions), and were 0.76 J/m² too high on average, most of all on nitrides, SiC and diamond, and their differences were worse than predicting none (1.04 against 0.54 J/m²). The dipole is unchecked. Where two metals' barriers were calculated to differ by 0.65 eV or more, the measured difference was typically a third of that, so a ranking of metals is the calculation's, and may not hold in real contacts. The 25 electron barriers that were calculated at 0.6 eV or less, with 1.5 eV or more for holes, were 0.5 eV too low on average. About a fifth of the library was added after this comparison: most of its magnets, ordered alloys and semimetals, every crystal of over 24 atoms, and those with Pr, Nd or a noble gas. Eleven electron barriers with those metals, seven of them Cr's, were then 0.77 eV off, or 0.43 without Cr on BN, which was 2.2 eV too low. Three more were stopped unfinished.", "properties": {"electron barrier": {"bar": "missed, with an error in a change of substrate of 0.63 eV, against a bar of 0.40 and 1.31 for predicting no change", "least_change_taken_as_resolved": "0.65 eV"}, "hole barrier": {"bar": "missed, with an error in a change of substrate of 0.80 eV, against a bar of 0.40 and 1.71 for predicting no change", "least_change_taken_as_resolved": "0.8 eV"}}, "failed": {"a barrier's change between two metals on one substrate": "an error of 0.44 eV, against a bar of 0.40 and 0.38 for predicting no change", "work of separation": "an error in a change of 1.04 J/m², against a bar of 0.45 and 0.54 for predicting no change"}}, "known_limit": "Against measurements of liquid metals on crystals with a gap, this method's works of separation did worse than predicting no change. They are those of ideal, clean faces, and can be many times the measured ones, above all on diamond, SiC and nitrides. Where our DFT code holds a lanthanide's 4f shell in the core, it uses pslibrary's PAW files with an added f projector. That projector was set by agreement with VASP, so a repeat in VASP isn't wholly independent.", "no_result": "ZnPo has no gap in HSE06 with spin–orbit coupling.", "run_times": ["structure search with the learned potential PET-MAD and D3 (70 atoms): 147 s on 16 vCPUs (AMD EPYC).", "r²SCAN+rVV10 potentials and edges of a bulk crystal in our DFT code (2 atoms): 3 s on 16 vCPUs (AMD EPYC).", "HSE06 band edges of a bulk crystal in our DFT code (2 atoms): 11 s on 16 vCPUs (AMD EPYC)."]}